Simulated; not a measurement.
{"formula": "Sr3Au4", "space_group": "R-3", "property": "plasma frequency and Fermi velocity", "method": {"name": "r²SCAN", "program": "The DFT code and BoltzTraP2 26.3.1", "known_error": "In our tests on 28 metals, its plasma frequencies missed the measured ones by 13% in the median and were mostly too high, most of all in the magnets Fe and FeSn, at 1.7 and 2.6 times the measured."}, "notes": ["BoltzTraP2 interpolated the bands from 795 irreducible k-points. The sums over the Fermi surface are at 300 K, without spin–orbit coupling. The plasma frequency is Drude's, unscreened. All electrons are taken to have one mean free path λ, which isn't calculated. Correlations that make electrons heavier are left out."], "caution": "The crystal's structure or ground state is in some doubt; see the notes after the results.", "values": {"plasma_frequency_eV": 3.22, "rms_fermi_velocity_1e5_m_per_s": 5.09, "resistivity_times_mean_free_path_1e-16_ohm_m2": 25.6, "lowest_plasma_frequency_eV": 3.03, "highest_plasma_frequency_eV": 3.58, "resistivity_times_mean_free_path_along_best_axis_1e-16_ohm_m2": 21.4, "resistivity_times_mean_free_path_along_worst_axis_1e-16_ohm_m2": 28.5}, "structure": {"cell": {"a": 14.413, "c": 6.269}, "sites": [["Sr", "18f", 0.045, 0.2075, 0.2396], ["Au", "3a", 0, 0, 0], ["Au", "3b", 0, 0, 0.5], ["Au", "18f", 0.052, 0.4428, 0.391]], "relaxed_in": "r²SCAN", "starting_structure": "a guess, made by putting other elements into another crystal's structure, and relaxing or resizing it with learned potentials"}, "ground_state": {"method": "r²SCAN", "program": "dft", "energy_above_hull_meV_per_atom": 21, "magnetic_order": "none"}, "notes_on_the_results": {"notes": ["The plasma frequency is 3.03 eV in the ab plane and 3.58 along c, with a root mean square of 3.22. On their own k-mesh, these sums have 0.41 states per eV and atom at the Fermi level.", "The resistivity times λ is 28.5 × 10⁻¹⁶ Ω m² in the ab plane and 21.4 along c, with a harmonic mean of 25.6.", "The remaining notes are on the crystal's structure and ground state.", "The crystal lies 21 meV per atom above another structure of this formula, one built by analogy with a form of Sr₃Si₄, in space group Immm."]}, "run_times": {"this_property": ["r²SCAN single point with band energies, 7 runs (14 atoms, 135 k-points): from 13 s (bands at 46 k-points) to 45 s (bands at 320 k-points) on 16 vCPUs, summing to 4.2 min.", "BoltzTraP2, band interpolation and Boltzmann transport, 4 runs (14 atoms, 5 bands): from 3 s (46 irreducible k-points) to 5 s (795 irreducible k-points) on 4 vCPUs (Intel Xeon), summing to 14 s.", "Together these used 68 vCPU-minutes."]}}